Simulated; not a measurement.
{"material": "I4₁md TaAs(103) on F-43m SiGe(110)", "family": "metals on semiconductors and insulators", "design": {"substrate": "SiGe", "film": "TaAs", "fit": 1}, "method": "One abrupt interface between two stoichiometric slabs in vacuum, at 0 K, with the film strained to the substrate. Indices are on the axes of each space group's standard setting. Each crystal was relaxed beforehand in r²SCAN+rVV10 in VASP. The learned potential PET-MAD ranked its faces and endings, and with D3 chose the arrangement, and but for magnetic metals and some other magnets set the film's thinning and inner displacements and each slab's far face, which DFT holds as they are. r²SCAN+rVV10 in our DFT code (PAW, 480 eV, dipole correction) relaxed up to 6 Å on each side of the interface, and the same atoms of each slab alone, for up to three pairs of endings. The values are those of the pair with the highest work of separation less the cost of its two cuts, which is the potential's less what the bare slabs gain in DFT. Band edges are those of the unstrained bulk crystals in HSE06, plus any spin–orbit shift from r²SCAN in VASP, lined up by the atoms' potentials in each slab's middle, and followed to the interface along any field there.", "check_against_measurements": {"summary": "The barriers were compared with published measurements on 249 pairs, whatever face was measured and with a pair's two barriers related by its measured gap, and were 0.45 eV off for electrons and 0.53 for holes (root mean square), with the largest misses on wide gaps. Their differences between two substrates under one metal beat predicting none, though for electrons only narrowly without the gaps of over 5 eV, but those between two metals on one substrate didn't: they were 0.44 eV off against 0.38, though 70% of those measured at 0.2 eV or more had the right sign. The works were compared with those of 62 pairs, mostly from liquid drops on ceramics or glass and then raised by 28% (the median by which the solid metals' calculated surface energies exceed their liquids' measured surface tensions), and were 0.76 J/m² too high on average, most of all on nitrides, SiC and diamond, and their differences were worse than predicting none (1.04 against 0.54 J/m²). The dipole is unchecked. Where two metals' barriers were calculated to differ by 0.65 eV or more, the measured difference was typically a third of that, so a ranking of metals is the calculation's, and may not hold in real contacts. The 25 electron barriers that were calculated at 0.6 eV or less, with 1.5 eV or more for holes, were 0.5 eV too low on average. About a fifth of the library was added after this comparison: most of its magnets, ordered alloys and semimetals, every crystal of over 24 atoms, and those with Pr, Nd or a noble gas. Eleven electron barriers with those metals, seven of them Cr's, were then 0.77 eV off, or 0.43 without Cr on BN, which was 2.2 eV too low. Three more were stopped unfinished.", "properties": {"electron barrier": {"bar": "missed, with an error in a change of substrate of 0.63 eV, against a bar of 0.40 and 1.31 for predicting no change", "least_change_taken_as_resolved": "0.65 eV"}, "hole barrier": {"bar": "missed, with an error in a change of substrate of 0.80 eV, against a bar of 0.40 and 1.71 for predicting no change", "least_change_taken_as_resolved": "0.8 eV"}}, "failed": {"a barrier's change between two metals on one substrate": "an error of 0.44 eV, against a bar of 0.40 and 0.38 for predicting no change", "work of separation": "an error in a change of 1.04 J/m², against a bar of 0.45 and 0.54 for predicting no change"}}, "known_limit": "Against measurements of liquid metals on crystals with a gap, this method's works of separation did worse than predicting no change. They are those of ideal, clean faces, and can be many times the measured ones, above all on diamond, SiC and nitrides. Our DFT code often warns that a k-mesh, which is shifted off Γ, lacks the crystal's symmetry. For 107 bulk crystals with that warning, the HSE06 gaps were within 0.1 eV of VASP's. Its effect on the slabs is untested.", "warnings": ["Nothing tests how far the two crystals would react in time, or whether this interface could be grown. Other faces, endings or oxygen contents can give very different values."], "caution": "Some of these results are doubtful; see the notes after them.", "substrate": {"formula": "SiGe", "space_group": "F-43m", "lattice_lengths_A": [5.53, 5.53, 5.53], "face": "(110)", "cells_in_the_ending": 1, "outer_planes_before_relaxing": "SiGe, SiGe at 2.0 Å", "on_the_relaxed_bare_face": "each element's outermost atom lies at a depth of 0.0 Å for Ge and 0.8 Å for Si", "hse06_gap_eV": 1.01, "r2scan_rvv10_gap_without_spin_orbit_coupling_eV": 0.72, "spin_orbit_coupling_included": true, "bare_ionisation_energy_eV": 5.16, "bare_electron_affinity_eV": 4.15}, "film": {"formula": "TaAs", "space_group": "I4_1md", "lattice_lengths_A": [3.437, 3.437, 11.67], "face": "(103)", "cells_in_the_ending": 1, "outer_planes_before_relaxing": "As, TaAs at 0.6 Å, Ta at 1.3 Å, As at 2.6 Å", "on_the_relaxed_bare_face": "each element's outermost atom lies at a depth of 0.0 Å for As and 0.9 Å for Ta", "note": "The lattice lengths are the unstrained crystal's, and the bare levels the strained film's.", "bare_work_function_eV": 4.82}, "fit": "4 cells of TaAs(103) on 5 of SiGe(110), with [010] along [1-1-2], in 108.1 Å² and 210 atoms; the film is strained by +4.7% and −3.5% in the plane and +0.1% along its normal", "values": {"electron_barrier_eV": 0.8, "hole_barrier_eV": 0.21, "work_of_separation_J_per_m2": 1.59, "shortest_distance_across_A": 2.38, "interface_dipole_eV": -0.13}, "standard_errors": {}, "definitions": {"electron_barrier_eV": "The substrate's conduction edge less the Fermi level.", "hole_barrier_eV": "The Fermi level less the substrate's valence edge.", "work_of_separation_J_per_m2": "The energy to part the interface into two relaxed slabs, with the film still strained.", "shortest_distance_across_A": "The shortest distance between an atom of the substrate and one of the film.", "interface_dipole_eV": "How far joining raises the film's levels against the substrate's, from where a common vacuum level puts them."}, "search": ["the learned potential PET-MAD, with D3's dispersion, relaxed 32 placings, and has a work of separation of 1.68 J/m² for this one", "SiGe ends, before relaxing and in one cell of its face, in SiGe, SiGe at 2.0 Å", "TaAs ends, before relaxing and in one cell of its face, in As, TaAs at 0.6 Å, Ta at 1.3 Å, As at 2.6 Å", "the far face of SiGe, away from the interface, is capped with hydrogen, which the count of atoms includes"], "other_endings": [], "bonding": "shortest distance across 2.38 Å (As–Si, the film's atom first); contacts within 1.17 times their covalent radii and 0.7 Å of both atoms' shortest: As–Si 3.7 per nm² at 2.38–2.67 Å, As–Ge 2.8 per nm² at 2.39–2.57 Å, Ta–Ge 2.8 per nm² at 2.66–2.93 Å, Ta–Si 3.7 per nm² at 2.67–2.84 Å", "structure": {"cell_A": [[3.911, 5.53, 0.0], [-11.732, 11.061, 0.0], [0.0, 0.0, 50.4]], "symbols": "Ge Si Ge Si Ge Si Ge Si Ge Si Ge Si Ge Si Ge Si Ge Si Ge Si Ge Si Ge Si H H Ge Si Ge Si Ge Si Ge Si Ge Si Ge Si Ge Si Ge Si Ge Si Ge Si Ge Si Ge Si H H Ge Si Ge Si Ge Si Ge Si Ge Si Ge Si Ge Si Ge Si Ge Si Ge Si Ge Si Ge Si H H Ge Si Ge Si Ge Si Ge Si Ge Si Ge Si Ge Si Ge Si Ge Si Ge Si Ge Si Ge Si H H Ge Si Ge Si Ge Si Ge Si Ge Si Ge Si Ge Si Ge Si Ge Si Ge Si Ge Si Ge Si H H Ta Ta As As Ta Ta As As Ta Ta As As Ta Ta As As Ta Ta As As Ta Ta As As Ta Ta As As Ta Ta As As Ta Ta As As Ta Ta As As Ta Ta As As Ta Ta As As Ta Ta As As Ta Ta As As Ta Ta As As Ta Ta As As Ta Ta As As Ta Ta As As Ta Ta As As Ta Ta As As", "substrate_atoms": 130, "positions_from_the_learned_potential_A": [[-5.86, 13.81, 8.52], [-3.9, 12.46, 8.5], [-7.81, 11.06, 10.44], [-9.77, 9.68, 10.44], [-5.86, 13.83, 12.39], [-7.82, 12.44, 12.39], [-7.82, 11.06, 14.35], [-9.78, 9.68, 14.35], [-5.87, 13.83, 16.3], [-7.82, 12.44, 16.3], [3.91, 5.53, 18.26], [-9.78, 9.68, 18.26], [-5.87, 13.83, 20.21], [-7.82, 12.44, 20.21], [-7.82, 11.06, 22.17], [-9.78, 9.68, 22.17], [-5.87, 13.83, 24.12], [-7.82, 12.44, 24.12], [-7.85, 11.1, 26.15], [-9.77, 9.66, 26.14], [-5.88, 13.8, 28.12], [-7.81, 12.43, 28.19], [-7.71, 10.99, 30.15], [-9.74, 9.56, 30.19], [-5.86, 14.7, 7.27], [-3.9, 11.58, 7.3], [-1.95, 8.28, 8.52], [0.01, 6.93, 8.5], [-3.9, 5.53, 10.44], [-1.95, 9.68, 10.44], [-1.95, 8.3, 12.39], [-3.91, 6.91, 12.39], [-3.91, 5.53, 14.35], [-1.96, 9.68, 14.35], [-1.96, 8.3, 16.3], [-3.91, 6.91, 16.3], [-3.91, 11.06, 18.26], [-1.96, 9.68, 18.26], [-1.96, 8.3, 20.21], [-3.91, 6.91, 20.21], [-3.91, 5.53, 22.17], [-1.96, 9.68, 22.17], [-1.96, 8.3, 24.12], [-3.91, 6.91, 24.12], [-3.93, 5.47, 26.01], [-2.01, 9.69, 26.02], [-2.02, 8.15, 27.81], [-4.01, 6.88, 27.89], [-4.0, 5.29, 29.63], [-2.09, 9.55, 29.65], [-1.95, 9.17, 7.27], [0.01, 6.05, 7.3], [-5.86, 8.28, 8.52], [-3.9, 6.93, 8.5], [-3.9, 11.06, 10.44], [-5.86, 9.68, 10.44], [-5.86, 8.3, 12.39], [-3.91, 12.44, 12.39], [-3.91, 11.06, 14.35], [-5.87, 9.68, 14.35], [-5.87, 8.3, 16.3], [-3.91, 12.44, 16.3], [-7.82, 11.06, 18.26], [-5.87, 9.68, 18.26], [-5.87, 8.3, 20.21], [-3.91, 12.44, 20.21], [-3.91, 11.06, 22.17], [-5.87, 9.68, 22.17], [-5.87, 8.3, 24.12], [-3.91, 12.44, 24.12], [-3.95, 11.08, 26.08], [-5.9, 9.7, 26.09], [-5.89, 8.32, 28.05], [-3.92, 12.47, 28.03], [-3.88, 11.07, 29.91], [-5.71, 9.51, 30.13], [-5.86, 9.17, 7.27], [-3.9, 6.05, 7.3], [-9.77, 13.81, 8.52], [-7.81, 12.46, 8.5], [-11.72, 11.06, 10.44], [1.96, 4.15, 10.44], [-9.77, 13.83, 12.39], [0.0, 1.38, 12.39], [0.0, 0.0, 14.35], [1.96, 4.15, 14.35], [1.96, 2.77, 16.3], [-0.0, 1.38, 16.3], [-0.0, 5.53, 18.26], [1.96, 4.15, 18.26], [1.96, 2.77, 20.21], [-0.0, 1.38, 20.21], [0.0, 0.0, 22.17], [1.96, 4.15, 22.17], [1.96, 2.77, 24.12], [-0.0, 1.38, 24.12], [-11.72, 11.06, 26.09], [1.99, 4.1, 26.14], [-9.75, 13.86, 28.2], [0.03, 1.4, 28.05], [-7.9, 16.44, 29.87], [1.58, 4.06, 30.29], [1.96, 3.64, 7.27], [-7.81, 11.58, 7.3], [-1.95, 2.75, 8.52], [0.01, 1.4, 8.5], [0.01, 5.53, 10.44], [-1.95, 4.15, 10.44], [-1.95, 2.77, 12.39], [0.0, 6.91, 12.39], [-0.0, 5.53, 14.35], [-1.96, 4.15, 14.35], [-1.96, 2.77, 16.3], [-0.0, 6.91, 16.3], [-3.91, 5.53, 18.26], [-1.96, 4.15, 18.26], [-1.96, 2.77, 20.21], [-0.0, 6.91, 20.21], [-0.0, 5.53, 22.17], [-1.96, 4.15, 22.17], [-1.96, 2.77, 24.12], [-0.0, 6.91, 24.12], [0.05, 5.51, 26.05], [-1.93, 4.16, 26.07], [-1.89, 2.79, 28.04], [0.04, 7.01, 27.91], [-0.06, 5.75, 29.87], [-1.91, 4.28, 29.92], [-1.95, 3.64, 7.27], [0.01, 0.52, 7.3], [-4.08, 5.75, 42.78], [-7.14, 7.78, 42.51], [-1.53, 6.04, 43.13], [-4.61, 8.13, 42.19], [-2.31, 4.62, 40.95], [-5.13, 6.45, 40.18], [-7.5, 7.75, 40.07], [-2.52, 6.79, 39.5], [-6.12, 8.88, 38.19], [-3.16, 5.19, 37.55], [-5.47, 6.49, 37.54], [-8.38, 8.34, 36.92], [-4.12, 7.63, 35.65], [-7.03, 9.49, 34.99], [-3.49, 5.23, 34.99], [-6.38, 7.09, 34.39], [-2.13, 6.38, 33.09], [-5.09, 8.34, 32.47], [-7.4, 9.38, 32.44], [-4.49, 5.94, 31.87], [-9.95, 11.28, 42.78], [-1.28, 2.25, 42.51], [-7.39, 11.57, 43.13], [1.25, 2.6, 42.19], [-8.17, 10.15, 40.95], [-10.99, 11.98, 40.18], [-1.63, 2.22, 40.07], [-8.39, 12.32, 39.5], [-0.25, 3.35, 38.19], [-9.03, 10.73, 37.55], [0.39, 0.96, 37.54], [-2.51, 2.81, 36.92], [-10.0, 13.16, 35.63], [-1.18, 3.98, 34.96], [-9.35, 10.76, 34.96], [-0.56, 1.57, 34.37], [-7.95, 11.85, 32.99], [0.87, 2.79, 32.51], [-1.57, 3.93, 32.26], [-10.4, 11.47, 31.92], [-2.13, 8.51, 42.78], [-5.19, 10.54, 42.51], [0.43, 8.81, 43.13], [-2.66, 10.9, 42.19], [-0.35, 7.38, 40.95], [-3.17, 9.22, 40.18], [-5.54, 10.52, 40.07], [-0.57, 9.55, 39.5], [-4.16, 11.64, 38.19], [-1.21, 7.96, 37.55], [-3.52, 9.26, 37.54], [-6.42, 11.1, 36.92], [-2.16, 10.4, 35.64], [-5.09, 12.26, 34.97], [-1.54, 7.99, 34.99], [-4.43, 9.85, 34.41], [-0.2, 9.13, 33.09], [-3.16, 11.02, 32.5], [-5.42, 12.25, 32.38], [-2.47, 8.59, 31.76], [-7.99, 14.04, 42.78], [0.68, 5.01, 42.51], [-5.44, 14.34, 43.13], [3.21, 5.36, 42.19], [-6.22, 12.91, 40.95], [-9.04, 14.75, 40.18], [0.32, 4.99, 40.07], [-6.44, 15.08, 39.5], [1.71, 6.11, 38.19], [-7.07, 13.49, 37.55], [2.35, 3.73, 37.54], [-0.55, 5.57, 36.92], [-8.03, 15.93, 35.61], [0.77, 6.74, 34.94], [-7.42, 13.52, 34.96], [1.41, 4.34, 34.42], [-6.03, 14.66, 32.98], [2.75, 5.42, 32.5], [0.43, 6.77, 32.2], [-8.3, 14.08, 31.81]], "relaxed_positions_A": [[-5.86, 13.81, 8.52], [-3.9, 12.46, 8.5], [-7.81, 11.06, 10.44], [-9.77, 9.68, 10.44], [-5.86, 13.83, 12.39], [-7.82, 12.44, 12.39], [-7.82, 11.06, 14.35], [-9.78, 9.68, 14.35], [-5.87, 13.83, 16.3], [-7.82, 12.44, 16.3], [3.91, 5.53, 18.26], [-9.78, 9.68, 18.26], [-5.87, 13.83, 20.21], [-7.82, 12.44, 20.21], [-7.82, 11.06, 22.17], [-9.78, 9.68, 22.17], [-5.87, 13.83, 24.12], [-7.82, 12.44, 24.12], [-7.85, 11.11, 26.14], [-9.76, 9.66, 26.14], [-5.86, 13.82, 28.14], [-7.8, 12.41, 28.21], [-7.68, 11.01, 30.19], [-9.71, 9.56, 30.21], [-5.86, 14.7, 7.27], [-3.9, 11.58, 7.3], [-1.95, 8.28, 8.52], [0.01, 6.93, 8.5], [-3.9, 5.53, 10.44], [-1.95, 9.68, 10.44], [-1.95, 8.3, 12.39], [-3.91, 6.91, 12.39], [-3.91, 5.53, 14.35], [-1.96, 9.68, 14.35], [-1.96, 8.3, 16.3], [-3.91, 6.91, 16.3], [-3.91, 11.06, 18.26], [-1.96, 9.68, 18.26], [-1.96, 8.3, 20.21], [-3.91, 6.91, 20.21], [-3.91, 5.53, 22.17], [-1.96, 9.68, 22.17], [-1.96, 8.3, 24.12], [-3.91, 6.91, 24.12], [-3.93, 5.47, 26.0], [-2.01, 9.7, 26.0], [-2.0, 8.14, 27.76], [-4.0, 6.89, 27.88], [-4.04, 5.33, 29.65], [-2.07, 9.52, 29.61], [-1.95, 9.17, 7.27], [0.01, 6.05, 7.3], [-5.86, 8.28, 8.52], [-3.9, 6.93, 8.5], [-3.9, 11.06, 10.44], [-5.86, 9.68, 10.44], [-5.86, 8.3, 12.39], [-3.91, 12.44, 12.39], [-3.91, 11.06, 14.35], [-5.87, 9.68, 14.35], [-5.87, 8.3, 16.3], [-3.91, 12.44, 16.3], [-7.82, 11.06, 18.26], [-5.87, 9.68, 18.26], [-5.87, 8.3, 20.21], [-3.91, 12.44, 20.21], [-3.91, 11.06, 22.17], [-5.87, 9.68, 22.17], [-5.87, 8.3, 24.12], [-3.91, 12.44, 24.12], [-3.93, 11.11, 26.08], [-5.88, 9.72, 26.08], [-5.84, 8.38, 28.06], [-3.87, 12.52, 28.02], [-3.76, 11.13, 29.9], [-5.64, 9.61, 30.13], [-5.86, 9.17, 7.27], [-3.9, 6.05, 7.3], [-9.77, 13.81, 8.52], [-7.81, 12.46, 8.5], [-11.72, 11.06, 10.44], [1.96, 4.15, 10.44], [-9.77, 13.83, 12.39], [0.0, 1.38, 12.39], [0.0, 0.0, 14.35], [1.96, 4.15, 14.35], [1.96, 2.77, 16.3], [0.0, 1.38, 16.3], [0.0, 5.53, 18.26], [1.96, 4.15, 18.26], [1.96, 2.77, 20.21], [0.0, 1.38, 20.21], [0.0, 0.0, 22.17], [1.96, 4.15, 22.17], [1.96, 2.77, 24.12], [0.0, 1.38, 24.12], [-11.71, 11.06, 26.1], [2.0, 4.1, 26.14], [-9.74, 13.86, 28.2], [0.02, 1.4, 28.06], [-7.9, 16.41, 29.87], [1.59, 4.1, 30.28], [1.96, 3.64, 7.27], [-7.81, 11.58, 7.3], [-1.95, 2.75, 8.52], [0.01, 1.4, 8.5], [0.01, 5.53, 10.44], [-1.95, 4.15, 10.44], [-1.95, 2.77, 12.39], [0.0, 6.91, 12.39], [0.0, 5.53, 14.35], [-1.96, 4.15, 14.35], [-1.96, 2.77, 16.3], [0.0, 6.91, 16.3], [-3.91, 5.53, 18.26], [-1.96, 4.15, 18.26], [-1.96, 2.77, 20.21], [0.0, 6.91, 20.21], [0.0, 5.53, 22.17], [-1.96, 4.15, 22.17], [-1.96, 2.77, 24.12], [0.0, 6.91, 24.12], [0.07, 5.5, 26.04], [-1.92, 4.17, 26.07], [-1.88, 2.82, 28.04], [0.06, 7.02, 27.88], [-0.06, 5.76, 29.84], [-1.94, 4.35, 29.91], [-1.95, 3.64, 7.27], [0.01, 0.52, 7.3], [-4.08, 5.68, 42.8], [-7.14, 7.71, 42.53], [-1.53, 5.98, 43.15], [-4.61, 8.07, 42.21], [-2.31, 4.55, 40.97], [-5.13, 6.39, 40.2], [-7.5, 7.69, 40.09], [-2.53, 6.73, 39.52], [-6.12, 8.82, 38.21], [-3.17, 5.13, 37.57], [-5.48, 6.43, 37.56], [-8.38, 8.28, 36.94], [-4.13, 7.57, 35.65], [-7.04, 9.44, 35.02], [-3.51, 5.17, 34.99], [-6.42, 7.04, 34.42], [-2.18, 6.33, 33.07], [-5.16, 8.33, 32.46], [-7.49, 9.3, 32.45], [-4.56, 5.92, 31.91], [-9.95, 11.21, 42.8], [-1.28, 2.18, 42.53], [-7.4, 11.51, 43.15], [1.25, 2.54, 42.21], [-8.17, 10.08, 40.97], [-10.99, 11.92, 40.2], [-1.63, 2.16, 40.09], [-8.39, 12.26, 39.52], [-0.25, 3.28, 38.21], [-9.03, 10.66, 37.57], [0.39, 0.9, 37.56], [-2.51, 2.74, 36.94], [-10.02, 13.1, 35.64], [-1.2, 3.93, 34.97], [-9.38, 10.7, 34.97], [-0.6, 1.53, 34.36], [-7.96, 11.77, 33.01], [0.86, 2.78, 32.48], [-1.62, 3.87, 32.24], [-10.46, 11.42, 31.97], [-2.13, 8.45, 42.8], [-5.19, 10.48, 42.53], [0.43, 8.74, 43.15], [-2.66, 10.83, 42.21], [-0.35, 7.32, 40.97], [-3.17, 9.15, 40.2], [-5.54, 10.45, 40.09], [-0.57, 9.49, 39.52], [-4.16, 11.58, 38.21], [-1.21, 7.9, 37.57], [-3.52, 9.2, 37.56], [-6.42, 11.04, 36.94], [-2.18, 10.33, 35.65], [-5.12, 12.2, 34.98], [-1.55, 7.93, 34.98], [-4.45, 9.79, 34.42], [-0.26, 9.1, 33.06], [-3.23, 11.02, 32.5], [-5.48, 12.2, 32.37], [-2.54, 8.58, 31.74], [-8.0, 13.98, 42.8], [0.68, 4.95, 42.53], [-5.44, 14.27, 43.15], [3.21, 5.3, 42.21], [-6.22, 12.85, 40.97], [-9.04, 14.68, 40.2], [0.32, 4.92, 40.09], [-6.44, 15.02, 39.52], [1.7, 6.05, 38.21], [-7.08, 13.43, 37.57], [2.35, 3.66, 37.56], [-0.56, 5.51, 36.94], [-8.06, 15.88, 35.63], [0.75, 6.68, 34.95], [-7.44, 13.46, 34.97], [1.38, 4.27, 34.45], [-6.08, 14.6, 33.0], [2.72, 5.33, 32.54], [0.42, 6.74, 32.17], [-8.33, 13.99, 31.81]], "largest_force_eV_per_A": 0.051}, "notes_on_the_results": {"warnings": ["Alone, the slab of SiGe has states deep in its gap, as a face that isn't fully reconstructed does. Its bare levels, the dipole and the work may therefore be far from a real surface's, and so may the line-up where the crystals hardly bond.", "TaAs has few states at its Fermi level, which its faces, strain or doping can therefore move, and it's calculated without spin–orbit coupling."]}, "run_times": ["structure search with the learned potential PET-MAD and D3 (210 atoms): 498 s on 16 vCPUs (AMD EPYC).", "r²SCAN+rVV10 potentials and edges of a bulk crystal in our DFT code (2 atoms): 3 s on 16 vCPUs (AMD EPYC).", "HSE06 band edges of a bulk crystal in our DFT code (2 atoms): 4 s on 16 vCPUs (AMD EPYC).", "r²SCAN+rVV10 relaxation of a slab in our DFT code, 3 runs (80 to 210 atoms): 251 to 893 s each on 16 vCPUs (AMD EPYC).", "r²SCAN+rVV10 single point of a slab in our DFT code (210 atoms): 543 s on 60 vCPUs (Intel Xeon).", "r²SCAN+rVV10 single point of a slab in our DFT code, 2 runs (80 to 130 atoms): 87 to 178 s each on 16 vCPUs (AMD EPYC, Intel Xeon)."]}